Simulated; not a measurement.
{"formula": "ZrMn3Pt12", "space_group": "P4/mmm", "property": "Bader charges", "method": {"name": "r²SCAN, with Bader's analysis of the density", "program": "our DFT code", "known_error": "In our tests on over 100 crystals, our DFT code's and VASP's mean charges of an element differed by 0.01 e in the median, and by about 0.3 e at most, in perchlorates, where our DFT code's match a calculation with all the electrons."}, "notes": ["Sites are numbered by element in the order of the structure's list, and are given only where an element's atoms differ by 0.05 e or more.", "A Bader charge is not an oxidation state: in a salt it's usually smaller, and in an alloy it also counts how the atoms share the space.", "Our own script averages the atoms' charges, and gives any maximum of the density on a bond between two like atoms of a non-metal or metalloid to those atoms.", "Electrons between the atoms, as in an electride, count as an atom's unless the density has a maximum there.", "The values leave out spin–orbit coupling.", "The remaining notes are on the crystal's structure and ground state.", "r²SCAN can give a metal moments that are too large, or that the real one lacks, and can choose the wrong order."], "values": {"mean_charges_e": {"Zr": 1.95, "Mn": 1.12, "Pt": -0.44}, "charges_of_unlike_sites_e": {"Pt1": -0.64, "Pt2": -0.36, "Pt3": -0.38, "Pt4": -0.5, "Pt5": -0.39}, "mean_basin_volumes_Å3": {"Zr": 11.2, "Mn": 9.7, "Pt": 17.0}}, "structure": {"cell": {"a": 3.946, "c": 15.72}, "sites": [["Zr", "1a", 0, 0, 0], ["Mn", "1b", 0, 0, 0.5], ["Mn", "2g", 0, 0, 0.2555], ["Pt", "1c", 0.5, 0.5, 0], ["Pt", "1d", 0.5, 0.5, 0.5], ["Pt", "2h", 0.5, 0.5, 0.2531], ["Pt", "4i", 0, 0.5, 0.129], ["Pt", "4i", 0, 0.5, 0.3771]], "relaxed_in": "r²SCAN", "starting_structure": "a guess, made by putting other elements into another crystal's structure, and relaxing or resizing it with learned potentials"}, "ground_state": {"method": "r²SCAN", "program": "our DFT code", "energy_above_hull_meV_per_atom": 5, "magnetic_order": "ferromagnetic"}, "run_times": {"this_property": ["Our DFT code, r²SCAN single point with Bader charges (16 atoms, 1,152 k-points, spin-polarised): 3.7 min on 16 vCPUs (Intel Xeon)."]}}